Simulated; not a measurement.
{"material": "Pbcn FeAl₃Si₂(001) on Pna2₁ BiInO₃(110)", "family": "metals on semiconductors and insulators", "design": {"substrate": "BiInO3", "film": "FeAl3Si2", "fit": 1}, "method": "One abrupt interface between two stoichiometric slabs in vacuum, at 0 K, with the film strained to the substrate. Indices are on the axes of each space group's standard setting. Each crystal was relaxed beforehand in r²SCAN+rVV10 in VASP. The learned potential PET-MAD ranked its faces and endings, and with D3 chose the arrangement, and but for magnetic metals and some other magnets set the film's thinning and inner displacements and each slab's far face, which DFT holds as they are. r²SCAN+rVV10 in our DFT code (PAW, 480 eV, dipole correction) relaxed up to 6 Å on each side of the interface, and the same atoms of each slab alone, for up to three pairs of endings. The values are those of the pair with the highest work of separation less the cost of its two cuts, which is the potential's less what the bare slabs gain in DFT. Band edges are those of the unstrained bulk crystals in HSE06, plus any spin–orbit shift, lined up by the atoms' potentials in each slab's middle, and followed to the interface along any field there. The spin–orbit shifts of BiInO₃ are HSE06's own, on that build. They're how far the whole zone's edges move, against the mean potential, when the coupling is turned on.", "check_against_measurements": {"summary": "The barriers were compared with published measurements on 249 pairs, whatever face was measured and with a pair's two barriers related by its measured gap, and were 0.45 eV off for electrons and 0.53 for holes (root mean square), with the largest misses on wide gaps. Their differences between two substrates under one metal beat predicting none, though for electrons only narrowly without the gaps of over 5 eV, but those between two metals on one substrate didn't: they were 0.44 eV off against 0.38, though 70% of those measured at 0.2 eV or more had the right sign. The works were compared with those of 62 pairs, mostly from liquid drops on ceramics or glass and then raised by 28% (the median by which the solid metals' calculated surface energies exceed their liquids' measured surface tensions), and were 0.76 J/m² too high on average, most of all on nitrides, SiC and diamond, and their differences were worse than predicting none (1.04 against 0.54 J/m²). The dipole is unchecked. Where two metals' barriers were calculated to differ by 0.65 eV or more, the measured difference was typically a third of that, so a ranking of metals is the calculation's, and may not hold in real contacts. The 25 electron barriers that were calculated at 0.6 eV or less, with 1.5 eV or more for holes, were 0.5 eV too low on average. About a fifth of the library was added after this comparison: most of its magnets, ordered alloys and semimetals, every crystal of over 24 atoms, and those with Pr, Nd or a noble gas. Eleven electron barriers with those metals, seven of them Cr's, were then 0.77 eV off, or 0.43 without Cr on BN, which was 2.2 eV too low. Three more were stopped unfinished.", "properties": {"electron barrier": {"bar": "missed, with an error in a change of substrate of 0.63 eV, against a bar of 0.40 and 1.31 for predicting no change", "least_change_taken_as_resolved": "0.65 eV"}, "hole barrier": {"bar": "missed, with an error in a change of substrate of 0.80 eV, against a bar of 0.40 and 1.71 for predicting no change", "least_change_taken_as_resolved": "0.8 eV"}}, "failed": {"a barrier's change between two metals on one substrate": "an error of 0.44 eV, against a bar of 0.40 and 0.38 for predicting no change", "work of separation": "an error in a change of 1.04 J/m², against a bar of 0.45 and 0.54 for predicting no change"}}, "known_limit": "Against measurements of liquid metals on crystals with a gap, this method's works of separation did worse than predicting no change. They are those of ideal, clean faces, and can be many times the measured ones, above all on diamond, SiC and nitrides.", "warnings": ["Nothing tests how far the two crystals would react in time, or whether this interface could be grown. Other faces, endings or oxygen contents can give very different values."], "caution": "Some of these results are doubtful; see the notes after them.", "substrate": {"formula": "BiInO3", "space_group": "Pna2_1", "lattice_lengths_A": [5.972, 5.618, 8.322], "face": "(110)", "cells_in_the_ending": 1, "outer_planes_before_relaxing": "BiO₂, Bi at 0.5 Å, O₂ at 1.6 Å, O₂ at 1.9 Å (the cut goes through a plane of Bi₂O₄, and leaves it partly filled, with BiO₂)", "on_the_relaxed_bare_face": "each element's outermost atom lies at a depth of 0.0 Å for Bi, 0.5 Å for O and 2.2 Å for In", "hse06_gap_eV": 3.68, "r2scan_rvv10_gap_without_spin_orbit_coupling_eV": 3.42, "spin_orbit_coupling_included": true, "bare_ionisation_energy_eV": 6.15, "bare_electron_affinity_eV": 2.47}, "film": {"formula": "FeAl3Si2", "space_group": "Pbcn", "lattice_lengths_A": [6.012, 6.014, 9.382], "face": "(001)", "cells_in_the_ending": 1, "outer_planes_before_relaxing": "Al, Al₂Si₂ at 1.4 Å, Fe₂ at 2.3 Å (the cut goes through a plane of Al₂, and leaves it partly filled, with Al)", "on_the_relaxed_bare_face": "each element's outermost atom lies at a depth of 0.0 Å for Al, 1.6 Å for Si and 2.4 Å for Fe", "note": "The lattice lengths are the unstrained crystal's, and the bare levels the strained film's.", "bare_work_function_eV": 4.75}, "fit": "2 cells of FeAl₃Si₂(001) on 1 of BiInO₃(110), with [1-10] along [1-10], in 68.2 Å² and 172 atoms; the film is strained by −2.1% and −3.6% in the plane and +1.5% along its normal", "values": {"electron_barrier_eV": 0.88, "hole_barrier_eV": 2.8, "work_of_separation_J_per_m2": 3.17, "shortest_distance_across_A": 1.76, "interface_dipole_eV": 1.41}, "standard_errors": {}, "definitions": {"electron_barrier_eV": "The substrate's conduction edge less the Fermi level.", "hole_barrier_eV": "The Fermi level less the substrate's valence edge.", "work_of_separation_J_per_m2": "The energy to part the interface into two relaxed slabs, with the film still strained.", "shortest_distance_across_A": "The shortest distance between an atom of the substrate and one of the film.", "interface_dipole_eV": "How far joining raises the film's levels against the substrate's, from where a common vacuum level puts them."}, "search": ["the learned potential PET-MAD, with D3's dispersion, relaxed 108 placings of 9 pairs of endings, and has a work of separation of 3.34 J/m² for this one", "BiInO₃ ends, before relaxing and in one cell of its face, in BiO₂, Bi at 0.5 Å, O₂ at 1.6 Å, O₂ at 1.9 Å (the cut goes through a plane of Bi₂O₄, and leaves it partly filled, with BiO₂)", "FeAl₃Si₂ ends, before relaxing and in one cell of its face, in Al, Al₂Si₂ at 1.4 Å, Fe₂ at 2.3 Å (the cut goes through a plane of Al₂, and leaves it partly filled, with Al)"], "other_endings": ["in the same DFT with BiInO₃ ending in Bi₂O₂, O₂ at 1.4 Å, O₂ at 1.7 Å, In₄O at 2.1 Å (the cut goes through a plane of Bi₄O₄, and leaves it partly filled, with Bi₂O₂) and FeAl₃Si₂ ending in Al₂, Al₂Si₂ at 1.4 Å, Fe₂ at 2.3 Å, which ranks 0.90 J/m² behind: electron barrier 1.49 eV, hole barrier 2.19 eV, dipole +0.63 eV and work of separation 2.33 J/m², with a bare ionisation energy of 6.25 eV for BiInO₃, a bare work function of 4.69 eV for FeAl₃Si₂ and Al–O nearest across (its joined cell's furthest atom, of Al, moved 2.90 Å; less sure, for a rearranged joined cell and the start of a reaction or of mixing)", "in the same DFT with FeAl₃Si₂ ending in Al₂Si₂, Fe₂ at 1.1 Å, Al₂Si₂ at 2.0 Å, which ranks 1.24 J/m² behind: electron barrier 1.59 eV, hole barrier 2.09 eV, dipole +0.16 eV and work of separation 1.90 J/m², with a bare work function of 4.21 eV for FeAl₃Si₂ and Si–O nearest across (its joined cell's furthest atom, of Al, moved 1.42 Å; less sure, for a rearranged joined cell and the start of a reaction or of mixing)"], "bonding": "shortest distance across 1.76 Å (Al–O, the film's atom first); contacts within 1.17 times their covalent radii and 0.7 Å of both atoms' shortest: Al–O 13.2 per nm² at 1.76–1.81 Å, Si–Bi 4.4 per nm² at 2.61–2.69 Å, Fe–Bi 2.9 per nm² at 2.80–2.86 Å, Al–Bi 1.5 per nm² at 2.81 Å", "structure": {"cell_A": [[8.199, 0.0, 0.0], [0.0, 8.322, 0.0], [0.0, 0.0, 50.4]], "symbols": "Bi O O Bi O O O O In In In In O O O O Bi Bi O O O O Bi Bi O O O O In In In In O O O O Bi Bi O O O O Bi Bi O O O O In In In In O O O O Bi Bi O O O O Bi Bi O O O O In In In In O O O O Bi Bi O O O O Bi Bi O O O O In In In In O O O O Bi O O Bi Al Al Al Si Si Fe Fe Si Si Al Al Al Al Al Al Si Si Fe Fe Si Si Al Al Al Al Al Al Si Si Fe Fe Si Si Al Al Al Al Al Al Si Si Fe Fe Si Si Al Al Al Al Al Al Si Si Fe Fe Si Si Al Al Al Al Al Al Si Si Fe Fe Si Si Al Al Al", "substrate_atoms": 100, "positions_from_the_learned_potential_A": [[1.8, 0.42, 7.49], [2.71, 2.17, 7.96], [8.11, 0.91, 7.99], [5.14, 3.82, 8.43], [5.2, 5.98, 9.2], [7.08, 3.94, 9.27], [5.28, 1.86, 9.45], [2.56, 8.06, 9.46], [3.18, 6.12, 10.01], [7.41, 1.82, 9.7], [7.22, 5.97, 9.97], [3.12, 1.9, 9.97], [3.71, 3.99, 10.13], [1.12, 5.63, 10.42], [7.46, 8.0, 10.63], [1.08, 1.94, 10.74], [1.2, 8.31, 11.74], [5.44, 0.09, 11.74], [6.73, 5.35, 11.97], [6.5, 1.95, 11.97], [3.81, 6.12, 12.03], [3.48, 1.27, 12.01], [4.82, 4.16, 12.23], [0.74, 4.21, 12.16], [0.89, 6.14, 13.33], [2.68, 3.88, 13.35], [0.85, 1.2, 13.61], [6.38, 8.03, 13.73], [7.02, 6.02, 14.01], [2.92, 1.86, 14.01], [2.93, 6.02, 14.01], [7.02, 1.86, 14.01], [7.67, 3.87, 14.29], [4.99, 5.37, 14.42], [3.16, 8.03, 14.67], [4.95, 1.94, 14.73], [5.1, 8.31, 15.81], [1.01, 8.31, 15.82], [2.39, 5.37, 16.01], [2.08, 1.94, 16.04], [7.62, 6.1, 16.08], [7.3, 1.2, 16.1], [0.49, 4.15, 16.29], [4.6, 4.15, 16.3], [4.75, 6.1, 17.38], [6.54, 3.87, 17.45], [4.7, 1.2, 17.7], [2.03, 8.03, 17.83], [2.67, 6.02, 18.1], [6.77, 1.86, 18.1], [6.78, 6.02, 18.11], [2.67, 1.86, 18.11], [3.32, 3.87, 18.38], [0.64, 5.37, 18.51], [7.01, 8.03, 18.76], [0.6, 1.94, 18.82], [0.75, 8.31, 19.9], [4.86, 8.31, 19.92], [6.24, 5.37, 20.1], [5.93, 1.94, 20.13], [3.27, 6.1, 20.17], [2.95, 1.2, 20.2], [4.34, 4.15, 20.39], [0.25, 4.15, 20.4], [0.4, 6.1, 21.48], [2.19, 3.87, 21.54], [0.35, 1.2, 21.79], [5.88, 8.03, 21.92], [6.52, 6.02, 22.19], [2.42, 1.86, 22.2], [2.43, 6.02, 22.2], [6.52, 1.86, 22.2], [7.17, 3.87, 22.47], [4.49, 5.37, 22.6], [2.74, 8.03, 22.77], [4.47, 1.88, 22.94], [4.63, 8.21, 23.85], [0.53, 8.29, 23.96], [1.77, 5.46, 24.13], [1.6, 1.92, 24.23], [7.11, 6.12, 24.25], [6.86, 1.25, 24.36], [0.04, 4.13, 24.46], [3.95, 4.1, 24.46], [4.14, 6.0, 25.46], [5.9, 3.85, 25.56], [4.16, 1.5, 26.94], [1.64, 8.05, 25.81], [2.14, 6.09, 26.29], [6.25, 1.91, 26.33], [6.18, 6.0, 26.16], [2.1, 1.77, 26.43], [2.4, 3.85, 26.2], [0.15, 5.45, 26.83], [5.89, 8.01, 26.65], [7.27, 2.96, 28.04], [0.12, 0.24, 28.26], [6.11, 5.44, 28.22], [3.3, 7.12, 28.03], [3.69, 4.14, 28.38], [3.64, 0.39, 42.91], [2.97, 2.78, 41.68], [5.86, 1.49, 41.67], [4.5, 6.83, 41.41], [1.66, 8.23, 41.34], [3.77, 4.82, 40.5], [3.74, 0.65, 40.44], [4.45, 2.69, 39.62], [5.83, 8.26, 39.65], [2.87, 6.84, 39.44], [1.77, 1.59, 39.42], [3.83, 4.73, 38.15], [3.82, 0.56, 38.13], [4.78, 2.62, 36.86], [5.9, 7.91, 36.85], [3.19, 6.78, 36.68], [1.82, 1.23, 36.67], [7.99, 0.51, 35.76], [3.89, 0.51, 35.77], [3.19, 2.61, 34.85], [5.92, 1.23, 34.86], [4.78, 6.78, 34.67], [1.8, 7.91, 34.68], [3.83, 0.57, 33.42], [3.86, 4.74, 33.4], [2.8, 2.7, 32.19], [5.88, 1.54, 32.17], [4.41, 6.88, 31.9], [1.72, 8.25, 31.89], [3.74, 4.82, 31.07], [3.73, 0.67, 31.14], [4.51, 2.61, 30.34], [5.72, 0.02, 30.13], [2.97, 6.95, 29.79], [1.91, 1.57, 29.91], [4.58, 8.31, 27.79], [7.74, 4.55, 42.91], [7.07, 6.94, 41.68], [1.76, 5.66, 41.67], [0.4, 2.67, 41.41], [5.76, 4.07, 41.34], [7.86, 0.66, 40.5], [7.84, 4.81, 40.44], [0.35, 6.85, 39.62], [1.73, 4.1, 39.65], [6.97, 2.68, 39.44], [5.86, 5.75, 39.42], [7.93, 0.57, 38.15], [7.92, 4.72, 38.13], [0.68, 6.78, 36.86], [1.8, 3.75, 36.85], [7.29, 2.61, 36.68], [5.91, 5.39, 36.67], [3.89, 4.67, 35.76], [7.99, 4.67, 35.77], [7.29, 6.77, 34.85], [1.82, 5.39, 34.86], [0.68, 2.62, 34.67], [5.9, 3.75, 34.68], [7.91, 4.73, 33.36], [7.95, 0.55, 33.39], [6.9, 6.87, 32.08], [1.79, 5.76, 32.16], [0.31, 2.7, 31.82], [5.83, 4.08, 31.83], [7.84, 0.64, 31.01], [7.85, 4.83, 30.97], [0.46, 6.83, 30.28], [1.66, 4.13, 30.21], [6.98, 2.56, 29.78], [5.78, 5.76, 29.93], [7.77, 4.68, 28.32]], "relaxed_positions_A": [[1.8, 0.42, 7.49], [2.71, 2.17, 7.96], [8.11, 0.91, 7.99], [5.14, 3.82, 8.43], [5.2, 5.98, 9.2], [7.08, 3.94, 9.27], [5.28, 1.86, 9.45], [2.56, 8.06, 9.46], [3.18, 6.12, 10.01], [7.41, 1.82, 9.7], [7.22, 5.97, 9.97], [3.12, 1.9, 9.97], [3.71, 3.99, 10.13], [1.12, 5.63, 10.42], [7.46, 8.0, 10.63], [1.08, 1.94, 10.74], [1.2, 8.31, 11.74], [5.44, 0.09, 11.74], [6.73, 5.35, 11.97], [6.5, 1.95, 11.97], [3.81, 6.12, 12.03], [3.48, 1.27, 12.01], [4.82, 4.16, 12.23], [0.74, 4.21, 12.16], [0.89, 6.14, 13.33], [2.68, 3.88, 13.35], [0.85, 1.2, 13.61], [6.38, 8.03, 13.73], [7.02, 6.02, 14.01], [2.92, 1.86, 14.01], [2.93, 6.02, 14.01], [7.02, 1.86, 14.01], [7.67, 3.87, 14.29], [4.99, 5.37, 14.42], [3.16, 8.03, 14.67], [4.95, 1.94, 14.73], [5.1, 8.31, 15.81], [1.01, 8.31, 15.82], [2.39, 5.37, 16.01], [2.08, 1.94, 16.04], [7.62, 6.1, 16.08], [7.3, 1.2, 16.1], [0.49, 4.15, 16.29], [4.6, 4.15, 16.3], [4.75, 6.1, 17.38], [6.54, 3.87, 17.45], [4.7, 1.2, 17.7], [2.03, 8.03, 17.83], [2.67, 6.02, 18.1], [6.77, 1.86, 18.1], [6.78, 6.02, 18.11], [2.67, 1.86, 18.11], [3.32, 3.87, 18.38], [0.64, 5.37, 18.51], [7.01, 8.03, 18.76], [0.6, 1.94, 18.82], [0.75, 8.31, 19.9], [4.86, 8.31, 19.92], [6.24, 5.37, 20.1], [5.93, 1.94, 20.13], [3.27, 6.1, 20.17], [2.95, 1.2, 20.2], [4.34, 4.15, 20.39], [0.25, 4.15, 20.4], [0.4, 6.1, 21.48], [2.19, 3.87, 21.54], [0.35, 1.2, 21.79], [5.88, 8.03, 21.92], [6.52, 6.02, 22.19], [2.42, 1.86, 22.2], [2.43, 6.02, 22.2], [6.52, 1.86, 22.2], [7.17, 3.87, 22.47], [4.49, 5.37, 22.6], [2.76, 8.03, 22.74], [4.47, 1.88, 22.92], [4.62, 8.24, 23.86], [0.53, 8.28, 23.97], [1.74, 5.5, 24.13], [1.6, 1.89, 24.22], [7.1, 6.11, 24.25], [6.84, 1.23, 24.33], [0.07, 4.15, 24.47], [3.95, 4.08, 24.48], [4.13, 5.98, 25.47], [5.89, 3.84, 25.56], [4.16, 1.45, 26.81], [1.65, 8.03, 25.8], [2.15, 6.07, 26.35], [6.27, 1.92, 26.33], [6.17, 5.97, 26.16], [2.08, 1.75, 26.43], [2.34, 3.83, 26.12], [0.13, 5.44, 26.84], [5.93, 7.99, 26.6], [7.26, 2.99, 28.08], [0.11, 0.25, 28.26], [6.06, 5.46, 28.22], [3.3, 7.17, 28.05], [3.51, 4.09, 28.44], [3.65, 0.41, 42.97], [2.97, 2.8, 41.73], [5.86, 1.52, 41.73], [4.5, 6.86, 41.46], [1.66, 8.26, 41.4], [3.77, 4.85, 40.55], [3.75, 0.67, 40.5], [4.46, 2.71, 39.68], [5.83, 8.28, 39.71], [2.87, 6.87, 39.5], [1.77, 1.61, 39.48], [3.83, 4.75, 38.2], [3.83, 0.58, 38.19], [4.79, 2.64, 36.91], [5.9, 7.93, 36.91], [3.19, 6.8, 36.74], [1.82, 1.25, 36.73], [7.99, 0.53, 35.82], [3.89, 0.53, 35.82], [3.19, 2.64, 34.91], [5.92, 1.26, 34.92], [4.78, 6.81, 34.73], [1.81, 7.94, 34.74], [3.83, 0.6, 33.49], [3.87, 4.79, 33.45], [2.79, 2.74, 32.27], [5.86, 1.57, 32.22], [4.41, 6.93, 31.93], [1.7, 8.32, 31.92], [3.72, 4.87, 31.13], [3.71, 0.72, 31.25], [4.47, 2.65, 30.4], [5.67, 0.1, 30.16], [2.98, 7.06, 29.82], [1.9, 1.59, 29.96], [4.62, 8.3, 27.72], [7.75, 4.57, 42.97], [7.07, 6.96, 41.73], [1.76, 5.68, 41.73], [0.4, 2.7, 41.46], [5.76, 4.1, 41.4], [7.87, 0.68, 40.55], [7.85, 4.83, 40.5], [0.36, 6.87, 39.68], [1.73, 4.12, 39.71], [6.97, 2.7, 39.5], [5.87, 5.78, 39.48], [7.93, 0.59, 38.2], [7.93, 4.74, 38.19], [0.69, 6.8, 36.91], [1.8, 3.77, 36.91], [7.29, 2.64, 36.74], [5.92, 5.42, 36.73], [3.89, 4.69, 35.82], [7.99, 4.69, 35.82], [7.29, 6.8, 34.91], [1.82, 5.42, 34.92], [0.68, 2.64, 34.73], [5.91, 3.78, 34.74], [7.9, 4.76, 33.39], [7.94, 0.56, 33.43], [6.89, 6.91, 32.08], [1.78, 5.83, 32.23], [0.29, 2.73, 31.82], [5.82, 4.13, 31.81], [7.82, 0.69, 31.04], [7.83, 4.88, 30.98], [0.46, 6.88, 30.32], [1.64, 4.17, 30.34], [6.94, 2.62, 29.81], [5.72, 5.79, 29.92], [7.71, 4.72, 28.35]], "largest_force_eV_per_A": 0.057}, "notes_on_the_results": {"warnings": ["BiInO₃'s bare levels, and so the dipole, are those of its partly filled plane, and may be far from a real surface's. So may the line-up, where the crystals hardly bond.", "The joined cell has rearranged, moving an atom of O in BiInO₃ by 1.8 Å and an atom of Al in FeAl₃Si₂ by 1.4 Å, and another search could end elsewhere.", "The crystals have begun to react or mix, and the values include that. These atoms have lost at least half of their shortest bonds to their own crystal, and are bonded to the other: 1 O of BiInO₃ (from In to Al), 1 Bi of BiInO₃ (from O to Si), 2 O of BiInO₃ (from Bi to Al) and 1 Al of FeAl₃Si₂ (from Al to O).", "The comparison with measurements had no search of the whole zone, and took every spin–orbit shift from r²SCAN, so it doesn't test how the edges of BiInO₃ are found here."]}, "run_times": ["structure search with the learned potential PET-MAD and D3 (172 atoms): 1,458 s on 16 vCPUs (AMD EPYC).", "r²SCAN+rVV10 potentials and edges of a bulk crystal in our DFT code (20 atoms): 10 s on 16 vCPUs (AMD EPYC).", "HSE06 band edges of a bulk crystal in our DFT code (20 atoms): 13 s on 60 vCPUs (AMD EPYC).", "r²SCAN+rVV10 relaxation of a slab in our DFT code, 8 runs (72 to 172 atoms): 71 to 897 s each on 16 vCPUs (Intel Xeon).", "r²SCAN+rVV10 single point of a slab in our DFT code, 8 runs (72 to 172 atoms): 68 to 633 s each on 16 vCPUs (Intel Xeon).", "HSE06 band edges of BiInO₃, at listed points and over the zone, in our DFT code (20 atoms): 39 s on 16 vCPUs (Intel Xeon).", "HSE06 band edges of BiInO₃ over the zone, without and with spin–orbit coupling, each started from r²SCAN, in our DFT code (20 atoms): 426 s on 16 vCPUs (Intel Xeon)."]}